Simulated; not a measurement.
{"property": "wetting of a surface by a metal: the energies of its first pseudomorphic layers", "metal": "Pt", "substrate": "Rh(111)", "series": ["Whole layers on Rh(111), by the metal", "Whole layers of Pt, by the substrate"], "slab": "The slab was cut from the bulk crystal, and its lowest 2 atoms are held. Its cell has 8 atoms.", "method": "Plane-wave PAW DFT, with a dipole correction, a 18×18 k-mesh and 0.15 eV of Gaussian smearing, from which the energies are extrapolated to none. r²SCAN+rVV10 (cutoff 570 eV) chose the structures. PBEsol (420 eV), rev-vdW-DF2 (420 eV) and RPBE (420 eV) relaxed those again wherever they give a value, with no wider search. Each of these has its own lattice constant. In the DFT code each final energy had a search for lower electronic states with collinear spins, which doesn't try every magnetic order. There is no spin–orbit, zero-point or thermal term, and no vibrations were calculated. The free atom is in each method's lowest state, which needn't be the real atom's.", "search": "Each layer has one atom in the face's smallest cell. It was relaxed from each deep hollow of the best stack so far. Each method then relaxed the best again from a shifted start with no symmetry, while the other places may be saddles. The buried layer began as the first, with its atom and the substrate's top one swapped. The face's smallest cell allows nothing with a longer period, such as a slightly denser or looser layer, a dislocation, a ripple, or an alloy or antiferromagnetic order within a layer, any of which could lie lower. The clean face is unreconstructed too, which favours wetting where the real one reconstructs.", "definitions": "A layer's energy is the best stack's with it less the best without it, for each atom, over the unstrained bulk metal. If the first is negative, a whole layer is lower than large islands on this bare surface, so the metal wets it in equilibrium. If it's positive, this pseudomorphic layer alone doesn't wet.", "known_errors": "This method missed our own mark against measurements. In r²SCAN+rVV10 the first layer's sign gave the observed growth in 29 of 35 pairs, and wrongly said 'wets' in 1 and 'does not wet' in 5, while guessing that metals alone are wetted gets 29. Most of the latter misses are cobalt's. Real growth needn't be in equilibrium, and no nitride or carbide was among those pairs. On twelve of their own faces, metals' layers, which should be zero, were within 0.04 eV of it (about 1% of their cohesive energies). The smallest cell can hold a layer that isn't stable. Growing a stack layer by layer can miss a lower one. ", "doubts": ["Some of these results are doubtful; see the notes after them."], "layers'_energies_over_the_bulk_metal_eV": {"layer 1": {"r²SCAN+rVV10": -0.37, "PBEsol": -0.38, "rev-vdW-DF2": -0.36, "RPBE": -0.36}, "layer 2": {"r²SCAN+rVV10": 0.06, "PBEsol": 0.06, "rev-vdW-DF2": 0.05, "RPBE": 0.05}, "layer 3": {"r²SCAN+rVV10": 0.07, "PBEsol": 0.07, "rev-vdW-DF2": 0.07, "RPBE": 0.06}}, "agreement_on_the_sign": {"layer 1": "all 4 methods agree", "layer 2": "all 4 methods agree", "layer 3": "all 4 methods agree"}, "first_layer's_change_of_the_surface_energy_J_per_m2": {"r²SCAN+rVV10": -0.97, "PBEsol": -0.97, "rev-vdW-DF2": -0.92, "RPBE": -0.89}, "first_layer's_binding_against_free_atoms_eV": {"r²SCAN+rVV10": 6.48, "PBEsol": 6.79, "rev-vdW-DF2": 6.26, "RPBE": 5.19}, "first_layer_buried_under_the_substrate's_top_layer_over_lying_on_it_eV": {"r²SCAN+rVV10": 0.43, "PBEsol": 0.46, "rev-vdW-DF2": 0.45, "RPBE": 0.43}, "free_atom's_unpaired_electrons": {"r²SCAN+rVV10": 2.0, "PBEsol": 2.0, "rev-vdW-DF2": 2.0, "RPBE": 2.0}, "bulk_metal_cohesive_energy_eV": {"r²SCAN+rVV10": 6.11, "PBEsol": 6.41, "rev-vdW-DF2": 5.9, "RPBE": 4.83}, "in_r²SCAN+rVV10": {"surface_cell_ang": [[2.679, 0.0], [1.339, 2.32]], "bulk_metal": "fcc, with a = 3.926 Å", "principal_strains_of_the_layers_percent": {"against its own fcc (111)": [-3.5, -3.5]}, "clean_slab": {"work_function_eV": 5.24}, "with 1 layer": {"neighbours_beneath_from_the_first_layer_up": ["3 Rh at 2.77 Å, and straight above Rh at a depth of 6.62 Å"], "top_layer's_other_places_over_this_one_eV": {"3 Rh at 2.78 Å, and straight above Rh at a depth of 4.46 Å": 0.05}, "bader_charges_from_the_first_layer_up_e": [-0.13], "Hirshfeld_moments_from_the_first_layer_up_muB": [-0.02], "top_layer's_d_band_centre_within_-10_to_8_eV_of_the_Fermi_level_eV": -2.73, "work_function_eV": 5.63, "atoms_ang": ["Rh 1.339 0.773 2.000", "Rh 2.679 1.547 4.187", "Rh 0.000 0.000 6.351", "Rh 1.340 0.773 8.549", "Rh 2.679 1.546 10.737", "Rh 0.001 0.000 12.927", "Rh 1.340 0.772 15.113", "Rh 2.680 1.546 17.253", "Pt 4.020 2.318 19.547"]}, "with 2 layers": {"neighbours_beneath_from_the_first_layer_up": ["3 Rh at 2.74 Å, and straight above Rh at a depth of 6.60 Å", "3 Pt at 2.85 Å, and straight above Rh at a depth of 6.80 Å"], "top_layer's_other_places_over_this_one_eV": {"1 Pt at 2.86 Å and 2 Pt at 2.87 Å, and straight above Rh at a depth of 4.68 Å": 0.04}, "bader_charges_from_the_first_layer_up_e": [-0.04, -0.06], "Hirshfeld_moments_from_the_first_layer_up_muB": [0.0, 0.0], "top_layer's_d_band_centre_within_-10_to_8_eV_of_the_Fermi_level_eV": -2.51, "work_function_eV": 5.88, "atoms_ang": ["Rh 1.339 0.773 2.000", "Rh 2.679 1.547 4.187", "Rh 0.000 0.000 6.354", "Rh 1.339 0.774 8.552", "Rh 2.678 1.547 10.739", "Rh -0.001 0.001 12.931", "Rh 1.338 0.775 15.118", "Rh 2.677 1.549 17.271", "Pt 4.015 2.324 19.530", "Pt 5.351 3.100 21.920"]}, "with 3 layers": {"neighbours_beneath_from_the_first_layer_up": ["3 Rh at 2.75 Å, and straight above Rh at a depth of 6.61 Å", "3 Pt at 2.83 Å, and straight above Rh at a depth of 6.80 Å", "2 Pt at 2.84 Å and 1 Pt at 2.85 Å, and straight above Rh at a depth of 7.03 Å"], "bader_charges_from_the_first_layer_up_e": [-0.08, 0.03, -0.05], "Hirshfeld_moments_from_the_first_layer_up_muB": [-0.01, 0.0, 0.0], "top_layer's_d_band_centre_within_-10_to_8_eV_of_the_Fermi_level_eV": -2.47, "work_function_eV": 5.93, "atoms_ang": ["Rh 1.339 0.773 2.000", "Rh 2.679 1.547 4.187", "Rh 0.000 0.000 6.354", "Rh 1.339 0.772 8.552", "Rh 2.678 1.545 10.740", "Rh -0.001 -0.002 12.931", "Rh 1.338 0.771 15.116", "Rh 2.678 1.544 17.276", "Pt 4.017 2.317 19.544", "Pt 5.358 3.090 21.919", "Pt 6.701 3.867 24.305"]}, "with the buried layer": {"top_atoms_ang": ["Rh 0.003 0.000 12.927", "Rh 1.344 0.773 15.092", "Pt 2.684 1.546 17.371", "Rh 4.024 2.319 19.627"]}}, "notes_on_the_results": {"doubts": ["The program questioned the state or energy of the free atom in PBEsol (fractionally_occupied_shell) and the free atom in rev-vdW-DF2 (fractionally_occupied_shell).", "The clean slab is magnetic in r²SCAN+rVV10, which may be an artefact, and the energies there include whatever of that magnetism the metal quenches."]}, "run_times": ["r²SCAN+rVV10 relaxation of a bulk metal in the DFT code, 2 runs (1 atoms): 9 to 10 s each on 8 vCPUs (AMD EPYC).", "r²SCAN+rVV10 relaxation of a clean slab (8 atoms): 145 s on 16 vCPUs (AMD EPYC).", "r²SCAN+rVV10 relaxation of whole layers, with the search for lower states, in the DFT code, 8 runs (9 to 11 atoms): 271 to 1,145 s each on 8 vCPUs (AMD EPYC).", "r²SCAN+rVV10 relaxation of whole layers from a shifted start, with no symmetry, in the DFT code, 4 runs (9 to 11 atoms): 115 to 268 s each on 8 vCPUs (AMD EPYC).", "PBEsol relaxation of a bulk metal in the DFT code, 2 runs (1 atoms): 7 to 8 s each on 8 vCPUs (AMD EPYC).", "PBEsol relaxation of a clean slab (8 atoms): 5 s on 16 vCPUs (AMD EPYC).", "PBEsol relaxation of whole layers, with the search for lower states, in the DFT code, 4 runs (9 to 11 atoms): 122 to 214 s each on 8 vCPUs (AMD EPYC).", "PBEsol relaxation of whole layers from a shifted start, with no symmetry, in the DFT code, 4 runs (9 to 11 atoms): 39 to 129 s each on 8 vCPUs (AMD EPYC).", "rev-vdW-DF2 relaxation of a bulk metal in the DFT code, 2 runs (1 atoms): 8 to 9 s each on 8 vCPUs (AMD EPYC).", "rev-vdW-DF2 relaxation of a clean slab (8 atoms): 6 s on 16 vCPUs (AMD EPYC).", "rev-vdW-DF2 relaxation of whole layers, with the search for lower states, in the DFT code, 4 runs (9 to 11 atoms): 120 to 258 s each on 8 vCPUs (AMD EPYC).", "rev-vdW-DF2 relaxation of whole layers from a shifted start, with no symmetry, in the DFT code, 4 runs (9 to 11 atoms): 42 to 127 s each on 8 vCPUs (AMD EPYC).", "RPBE relaxation of a bulk metal in the DFT code, 2 runs (1 atoms): 8 s each on 8 vCPUs (AMD EPYC).", "RPBE relaxation of a clean slab (8 atoms): 5 s on 16 vCPUs (AMD EPYC).", "RPBE relaxation of whole layers, with the search for lower states, in the DFT code, 4 runs (9 to 11 atoms): 121 to 170 s each on 8 vCPUs (AMD EPYC).", "RPBE relaxation of whole layers from a shifted start, with no symmetry, in the DFT code, 4 runs (9 to 11 atoms): 36 to 151 s each on 8 vCPUs (AMD EPYC).", "r²SCAN+rVV10 single point of a clean slab, with the search for lower states, in the DFT code (8 atoms): 187 s on 16 vCPUs (AMD EPYC).", "r²SCAN+rVV10 states of a free atom in the DFT code (1 atoms): 323 s on 8 vCPUs (AMD EPYC).", "PBEsol single point of a clean slab, with the search for lower states, in the DFT code (8 atoms): 37 s on 16 vCPUs (AMD EPYC).", "PBEsol states of a free atom in the DFT code (1 atoms): 16 s on 8 vCPUs (AMD EPYC).", "rev-vdW-DF2 single point of a clean slab, with the search for lower states, in the DFT code (8 atoms): 48 s on 16 vCPUs (AMD EPYC).", "rev-vdW-DF2 states of a free atom in the DFT code (1 atoms): 41 s on 8 vCPUs (AMD EPYC).", "RPBE single point of a clean slab, with the search for lower states, in the DFT code (8 atoms): 50 s on 16 vCPUs (AMD EPYC).", "RPBE states of a free atom in the DFT code (1 atoms): 24 s on 8 vCPUs (AMD EPYC)."]}